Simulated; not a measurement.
{"series": "Pairs of Ti on a site of Si with a defect between the sites in 4H-SiC, at the charge +1", "what_changes": "the partner", "about": "These values are gathered from the members' own records, and the series may have further members that aren't given here. A pair of members is compared in the methods that have both. The methods disagree on it if two put it in opposite orders, each by more than any stated margin, and it's otherwise too close to tell if one is within that margin. Signs are counted likewise. A percentage is null where the mean size is within the margin. Agreement between methods doesn't show that they're right.", "quantities": [{"quantity": "the relaxation volume with the Fermi level tied to the conduction band's edge, in Å³", "methods_and_checks": ["Plane-wave PAW DFT, from supercells' stresses, with each method on its own lattice. Against measurements, and as a share of their mean size, HSE06 missed the volumes of 12 dopants in Si, Ge, GaAs and diamond by 20% on average, the pressure shifts of 16 levels in Si, Ge, GaAs and InP by 19%, and the traceless dipoles of 6 defects in Si and diamond by 26%, with every clear sign right. Most of those levels' shifts are largely the band's own. No other host was checked, and so no oxide or nitride."], "members": [{"member": "an interstitial F", "HSE06": 15.3, "DD-r²SCAN": 15.5, "r²SCAN": 15.7}, {"member": "an interstitial H", "HSE06": 9.6, "DD-r²SCAN": 9.9, "r²SCAN": 10.1}, {"member": "an interstitial N", "HSE06": 14.0, "DD-r²SCAN": 14.2, "r²SCAN": 14.4}, {"member": "an interstitial O", "HSE06": 14.5, "DD-r²SCAN": 14.7, "r²SCAN": 14.8}], "agreement": {"margin": 0.7, "all methods": {"on_each_member's_sign": {"agree": 4, "disagree": 0}, "on_each_pair's_order": {"agree": 5, "disagree": 0, "too_close_to_tell": 1}}, "DD-r²SCAN against HSE06": {"on_each_member's_sign": {"agree": 4, "disagree": 0}, "on_each_pair's_order": {"agree": 5, "disagree": 0, "too_close_to_tell": 1}, "mean_difference": 0.225, "mean_absolute_difference_as_percent_of_the_mean_size": 1.7, "mean_absolute_difference_in_changes_between_members_as_percent_of_their_mean_size": 1.7}, "r²SCAN against HSE06": {"on_each_member's_sign": {"agree": 4, "disagree": 0}, "on_each_pair's_order": {"agree": 5, "disagree": 0, "too_close_to_tell": 1}, "mean_difference": 0.4, "mean_absolute_difference_as_percent_of_the_mean_size": 3.0, "mean_absolute_difference_in_changes_between_members_as_percent_of_their_mean_size": 3.4}}}]}